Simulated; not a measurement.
{"film": "amorphous In–Ga–Zn oxide (In:Ga:Zn = 1:2:1)", "defect": "one H in an oxygen vacancy", "series": "Single H atoms in oxygen vacancies in amorphous In–Ga–Zn oxide (In:Ga:Zn = 1:2:1), from site to site", "method": "Plane-wave PAW DFT in our DFT code, at the one k-point (¼, ¼, ¼) and at the film's own fixed lattice. r²SCAN found the structures, with the middle of a smooth cutoff at 330 eV in the searches and then at 540 eV. HSE06, DD-PBE0 and HISS are single points at those structures, at 510 eV. DD-PBE0 has 1/ε∞ = 0.287 of exact exchange, by the film's calculated ε∞, and HISS is a double range-separated hybrid. An even number of electrons was relaxed without spin, and then tested for a lower magnetic state in r²SCAN, but in the hybrids only at saddles with a narrow gap. \"HSE06, relaxed\" is no single point, but has each structure converged again in HSE06. At each charge DFT relaxed starting structures about the site, and for a full shell that stayed there a learned potential proposed more. The lowest form at the site was taken, which needn't be the lowest in the cell. Where hops were searched, it then settled, step by step, into any lower minimum that it reaches with its electrons kept, either over less than 0.2 eV or, if that minimum is no hop away, by a way no higher than its lowest hop. Values are for the settled form unless they say otherwise. Only forms with the H on metal were searched, and a hydroxyl beside trapped electrons may lie lower. Further electrons count as the defect's if a metal within 4.2 Å of the H has a good share of them, so their trap may be a new bond beside it. Some starts at −1 moved metals or an O by 1 to 3 Å to make room for one, and how fast such a form arises is unknown. The learned potential followed up only the first round of those starts, and only where that gave a new or lower form. A hop moves an O or H by over 1.5 Å to another site, or changes what an H is bonded to. It keeps any trapped electrons at every minimum and saddle on its way, and in r²SCAN has a barrier back of at least 0.15 eV. Its barrier is r²SCAN's highest saddle over the start, with no zero-point energy or correction for images. Where it has several, those within 0.1 eV of that one were tested too, and some lower ones, as where its prefactor is large. Its rate adds the waiting time over any of them that lengthens the wait by a quarter or more in some method. An untested one may still be the slowest. A rate is along that one way, and counts no time in any minimum but the start. A hop's end may fall further. A single hop may be undone, so these aren't the activation energies of diffusion. Climbing-image nudged elastic bands (NEBs) ran towards the likeliest neighbouring minima. A saddle was sought at each hump, and any that converged was relaxed down both sides, until saddles, or NEBs with no hump, joined the two ends, or a few rounds had run. The lowest hops found are given, with each sort of end in turn. Rates are from harmonic transition-state theory with quantum modes and no thermal expansion, times Skodje and Truhlar's tunnelling factor for a parabolic barrier. A prefactor is one saddle's rate divided by exp(−barrier/kT), so it includes the zero-point energy, which the barrier leaves out. Every method's rate has r²SCAN's prefactor, in which any other mode within 15 cm⁻¹ of zero counts as 15. The modes are the whole cell's, at the lower cutoff. Structures and charges are r²SCAN's. In, Ga and Zn count as bonded to O within 2.65, 2.35 and 2.5 Å, and to H within 2.45, 2.2 and 2.25. A bond to O is broken or made if it passes that by 0.15 Å on both sides. Coordinates are in Å from the O, the vacant site, the H or the middle of two H.", "film's_making": "The film is modelled by 8 cubic, periodic and stoichiometric cells of 171 atoms, with no surface and no hydrogen of their own. A learned potential cooled each from a melt, at 10 K/ps from 1,900 to 700 K, at no pressure. r²SCAN relaxed the cells to zero pressure, though a cube keeps a shear stress of about 1 GPa, and aged them: it put a vacancy (neutral, and +2) or a proton at each O, or a hydride beside each metal atom, relaxed, undid that and relaxed again, and kept any form that was over 0.04 eV lower with no O–O or metal–metal bond. A wider search can still find lower ones. A sputtered or ALD film isn't made so, and its structure may differ.", "known_errors": "At 34 sites r²SCAN's search was repeated with twice the effort and another seed. Of their 50 lowest barriers, 37 stayed within 0.05 eV. The rest moved by a median of 24%, and three several-fold, mostly as the defect began in another form. At the full cutoff and with opposite finite differences, 12 hops' r²SCAN prefactors moved by 0.08 of a decade (root mean square; 20%), but the harmonic approximation itself wasn't tested. Converged again in cells eight times as large, in r²SCAN at the lower cutoff, 61 barriers moved by 0.10 eV (root mean square; 12% of their mean), and most where the defect rearranges the film widely. Nine more had saddles whose filled level lay over r²SCAN's conduction edge or within 0.3 eV of it, and at least four of those ionised. Even with their electrons kept at the defect, the nine fell by 25% on average (17% in HSE06 at those structures), and two by over 75%. At the same structures, 31 r²SCAN barriers differed in VASP by 0.05 eV (root mean square; 6%). Against the RPA at the same structures, 36 barriers of defects with H were on average 12% lower in r²SCAN, and 7 to 8% in HSE06 and DD-PBE0, while HISS's scattered by 12%. For 24 of bare vacancies, the root mean square difference was 5% in HSE06 and DD-PBE0, 10% in r²SCAN and 14% in HISS.", "lab_check": "We found no measured barrier or rate that is known to be this defect's, so these values are unchecked. Models of films' anneals and transistors' drift that were built on like calculations have missed their tests against measurements.", "cell": {"atoms": "In18 Ga36 Zn18 O99", "side_Å": 12.88, "film's_density_g/cm³": 5.66}, "site": "cell 2, site 126 (In2Ga), an O that was chosen at random, apart from its cell's others", "charges": [{"charge": "+1", "start": {"vacant_O_site_in_the_perfect_film": {"its_metals_(and_how_many_O_each_has)": "Ga at 1.86 Å (4 O), In at 2.06 Å (5 O), In at 2.16 Å (6 O)", "Bader_charge_e": -1.31, "electron's_potential_energy_over_the_mean_at_O_eV": 0.03}, "hydrogen_is": "H on metal", "hydrogen": [{"nearest_O_Å": 2.768, "its_metals": "In at 1.88 Å (4 O), In at 2.08 Å (5 O)", "Bader_charge_e": -0.46}]}, "search": "36 relaxations at neighbouring places, 29 NEBs and 35 saddles", "hops": [{"hop": "the O about the H rearrange", "saddles_on_the_way": 3, "at_the_highest": "a rearrangement on the way", "H_moves_Å": [1.39], "film's_change": {"furthest_move": "O by 2.37 Å", "move_over_0.5_Å": "4 O, 1 Ga, 3 Zn and 1 In", "bonds_broken": "2 Ga–O and 6 Zn–O", "bonds_made": "2 In–O, 1 Ga–O and 4 Zn–O"}, "saddle": {"its_unstable_mode_moves_most": "Ga", "hydrogen": [{"nearest_O_Å": 2.717, "its_metals": "In at 1.95 Å (4 O), In at 2.21 Å (5 O)", "Bader_charge_e": -0.5}], "atoms_within_3.5_Å_of_the_moving_H_xyz": "H 0.00 0.00 0.00; In 0.44 -1.89 -0.20; In 0.35 1.89 1.08; Ga -1.40 1.19 -1.34; O -0.45 2.56 -0.78; O -1.60 -2.15 -0.68; O 2.25 1.83 0.03; O 2.43 -1.73 0.56; O -1.35 1.58 2.26; O -0.93 0.52 -3.01; Zn 2.26 1.49 -1.88; In 3.06 0.18 1.32; O -3.01 0.38 -1.43; O 1.82 1.35 2.56; O 2.06 -0.17 -2.78", "imaginary_wavenumber_cm⁻¹": 122}, "end": {"hydrogen_is": "H on metal", "hydrogen": [{"nearest_O_Å": 2.53, "its_metals": "In at 1.89 Å (5 O), In at 2.19 Å (5 O)", "Bader_charge_e": -0.46}]}, "end_over_the_start_eV": {"r²SCAN": 0.19, "HSE06": 0.19, "DD-PBE0": 0.2, "HISS": 0.2, "HSE06, relaxed": 0.2}, "barrier_eV": {"r²SCAN": 0.56, "HSE06": 0.58, "DD-PBE0": 0.6, "HISS": 0.64, "HSE06, relaxed": 0.58}, "barrier's_range_across_methods": {"eV": 0.08, "percent_of_their_mean": 13}, "zero-point_change_eV": -0.04, "other_saddles_that_slow_it": [{"over_r²SCAN's_highest_eV": {"r²SCAN": -0.07, "HSE06": -0.09, "DD-PBE0": -0.1, "HISS": -0.17}, "imaginary_wavenumber_cm⁻¹": 39, "zero-point_change_eV": 0.01, "prefactor_THz": {"100 °C": 4.7, "250 °C": 5.5, "400 °C": 5.8}}], "rates": {"100 °C": {"prefactor_THz": 14.0, "log10_of_the_rate_per_second": {"r²SCAN": 5.4, "HSE06": 5.2, "DD-PBE0": 4.9, "HISS": 4.5, "HSE06, relaxed": 5.2}, "range_in_decades": 0.9, "H's_rate_over_D's": 1.1}, "250 °C": {"prefactor_THz": 12.0, "log10_of_the_rate_per_second": {"r²SCAN": 7.5, "HSE06": 7.3, "DD-PBE0": 7.2, "HISS": 6.9, "HSE06, relaxed": 7.3}, "range_in_decades": 0.6, "H's_rate_over_D's": 1.0}, "400 °C": {"prefactor_THz": 11.0, "log10_of_the_rate_per_second": {"r²SCAN": 8.6, "HSE06": 8.5, "DD-PBE0": 8.4, "HISS": 8.2, "HSE06, relaxed": 8.5}, "range_in_decades": 0.4, "H's_rate_over_D's": 1.0}}, "notes": ["Its rates, and H's over D's (in r²SCAN), count the other saddle given too, while the barrier and the prefactor beside them are those of r²SCAN's highest alone. A height over it is from single points at both saddles, as the search left them, with spin tested only at a narrow gap. Relaxed HSE06 takes HSE06's."]}, {"hop": "from H on metal to a hydroxyl", "saddles_on_the_way": 2, "H_moves_Å": [2.5], "film's_change": {"furthest_move": "O by 1.70 Å", "move_over_0.5_Å": "8 O, 2 Zn, 2 In and 1 Ga", "bonds_broken": "2 In–O, 4 Ga–O and 4 Zn–O", "bonds_made": "3 In–O, 3 Ga–O and 4 Zn–O"}, "saddle": {"its_unstable_mode_moves_most": "H", "hydrogen": [{"nearest_O_Å": 1.554, "its_metals": "In at 1.84 Å (4 O), In at 2.40 Å (5 O)", "Bader_charge_e": -0.1}], "atoms_within_3.5_Å_of_the_moving_H_xyz": "H 0.00 0.00 0.00; O 0.62 0.85 1.15; In -0.10 -1.43 -1.15; In -0.21 2.39 0.04; In 2.41 0.38 0.32; O 2.16 -1.75 -0.31; O 1.74 2.34 -0.90; O -1.98 2.24 1.18; O -2.12 -1.81 -1.70; O -0.11 -3.33 -0.10", "imaginary_wavenumber_cm⁻¹": 764}, "end": {"hydrogen_is": "a hydroxyl", "hydrogen": [{"nearest_O_Å": 0.967, "next_O_Å": 2.24, "between_those_O_Å": 3.13, "nearest_O's_metals": "In at 2.12 Å (6 O), In at 2.38 Å (4 O)", "Bader_charge_e": 0.57}], "trapped_electrons": {"of_the_highest_filled_level": "In with 4 O has 19% (and gains 0.63 e), In with 4 O has 18% (and gains 0.55 e)", "closest_of_those_metals": "In–In at 2.88 Å, against 4.06 in the perfect film"}}, "end_over_the_start_eV": {"r²SCAN": -0.76, "HSE06": -0.79, "DD-PBE0": -0.76, "HISS": -0.69, "HSE06, relaxed": -0.78}, "barrier_eV": {"r²SCAN": 1.01, "HSE06": 1.02, "DD-PBE0": 1.08, "HISS": 1.21, "HSE06, relaxed": 1.03}, "barrier's_range_across_methods": {"eV": 0.2, "percent_of_their_mean": 19}, "zero-point_change_eV": -0.05, "rates": {"100 °C": {"prefactor_THz": 190.0, "log10_of_the_rate_per_second": {"r²SCAN": 0.7, "HSE06": 0.4, "DD-PBE0": -0.3, "HISS": -2.0, "HSE06, relaxed": 0.4}, "range_in_decades": 2.7, "H's_rate_over_D's": 1.8}, "250 °C": {"prefactor_THz": 130.0, "log10_of_the_rate_per_second": {"r²SCAN": 4.4, "HSE06": 4.2, "DD-PBE0": 3.8, "HISS": 2.5, "HSE06, relaxed": 4.2}, "range_in_decades": 1.9, "H's_rate_over_D's": 1.6}, "400 °C": {"prefactor_THz": 110.0, "log10_of_the_rate_per_second": {"r²SCAN": 6.5, "HSE06": 6.4, "DD-PBE0": 6.0, "HISS": 5.0, "HSE06, relaxed": 6.4}, "range_in_decades": 1.5, "H's_rate_over_D's": 1.5}}}, {"hop": "from H on metal to a hydroxyl", "saddles_on_the_way": 3, "H_moves_Å": [2.99], "film's_change": {"furthest_move": "Ga by 1.53 Å", "move_over_0.5_Å": "1 Ga, 1 Zn, 6 O and 1 In", "bonds_broken": "1 Ga–O and 2 Zn–O", "bonds_made": "1 In–O, 1 Ga–O and 2 Zn–O"}, "saddle": {"its_unstable_mode_moves_most": "H", "hydrogen": [{"nearest_O_Å": 1.545, "its_metals": "In at 1.97 Å (4 O)", "Bader_charge_e": 0.01}], "atoms_within_3.5_Å_of_the_moving_H_xyz": "H 0.00 0.00 0.00; O -0.93 -0.87 0.88; In 0.93 -0.42 -1.68; Ga -0.63 -2.57 0.22; O 0.78 -2.41 -0.95; Ga -1.26 -0.22 2.56; O -1.17 -0.11 -2.66; In 0.86 2.84 -0.51; O -0.83 2.87 0.68; O 0.43 0.31 3.17; O 3.03 -0.35 -1.25; O 1.33 -2.45 1.95; Ga -2.55 2.17 0.83", "imaginary_wavenumber_cm⁻¹": 1184}, "end": {"hydrogen_is": "a hydroxyl", "hydrogen": [{"nearest_O_Å": 0.971, "next_O_Å": 2.54, "between_those_O_Å": 2.86, "nearest_O's_metals": "Ga at 1.89 Å (4 O), Ga at 1.94 Å (4 O)", "Bader_charge_e": 0.57}], "trapped_electrons": {"of_the_highest_filled_level": "In with 4 O has 23% (and gains 0.81 e), In with 5 O has 12% (and gains 0.36 e)", "closest_of_those_metals": "In–In at 3.12 Å, against 4.06 in the perfect film"}}, "end_over_the_start_eV": {"r²SCAN": 0.05, "HSE06": -0.03, "DD-PBE0": 0.02, "HISS": 0.15, "HSE06, relaxed": -0.02}, "barrier_eV": {"r²SCAN": 1.45, "HSE06": 1.5, "DD-PBE0": 1.58, "HISS": 1.77, "HSE06, relaxed": 1.51}, "barrier's_range_across_methods": {"eV": 0.32, "percent_of_their_mean": 21}, "zero-point_change_eV": -0.07, "rates": {"100 °C": {"prefactor_THz": 260.0, "log10_of_the_rate_per_second": {"r²SCAN": -5.2, "HSE06": -5.9, "DD-PBE0": -7.0, "HISS": -9.5, "HSE06, relaxed": -6.0}, "range_in_decades": 4.4, "H's_rate_over_D's": 2.9}, "250 °C": {"prefactor_THz": 100.0, "log10_of_the_rate_per_second": {"r²SCAN": 0.0, "HSE06": -0.4, "DD-PBE0": -1.3, "HISS": -3.1, "HSE06, relaxed": -0.5}, "range_in_decades": 3.1, "H's_rate_over_D's": 1.9}, "400 °C": {"prefactor_THz": 72.0, "log10_of_the_rate_per_second": {"r²SCAN": 3.0, "HSE06": 2.6, "DD-PBE0": 2.0, "HISS": 0.6, "HSE06, relaxed": 2.6}, "range_in_decades": 2.4, "H's_rate_over_D's": 1.7}}}]}], "note_on_the_runs": "A run of rough relaxations has up to four, with the time of all and the steps of the longest.", "run_times": ["rough r²SCAN relaxations of a search, in our DFT code, 9 runs (171 atoms): 361 to 601 s each on 8 vCPUs (AMD EPYC).", "rough r²SCAN bands, with their saddles and descents, in our DFT code, 29 runs (171 atoms): 110 to 2,634 s each on 8 vCPUs (AMD EPYC).", "r²SCAN saddle search and single point, in our DFT code, 3 runs (171 atoms): 290 to 387 s each on 8 vCPUs (AMD EPYC).", "single points in HSE06, DD-PBE0, HISS, with the search for lower states, in our DFT code, 6 runs (171 atoms): 39 to 58 s each on one H200.", "HSE06 saddle search and single point, in our DFT code, 3 runs (171 atoms): 30 to 37 s each on one H200.", "r²SCAN relaxation and single point, in our DFT code, 3 runs (171 atoms): 219 to 275 s each on 8 vCPUs (AMD EPYC).", "HSE06 relaxation and single point, in our DFT code, 3 runs (171 atoms): 25 to 32 s each on one H200.", "the whole cell's rough r²SCAN force constants, by finite differences, in our DFT code, 4 runs (171 atoms): 167 to 197 s each on one H200.", "the whole cell's rough r²SCAN force constants, by finite differences, in our DFT code (171 atoms): 206 s on one H100.", "single points in r²SCAN, HSE06, DD-PBE0, HISS, with the search for lower states, in our DFT code, 2 runs (171 atoms): 49 to 54 s each on one H100."]}